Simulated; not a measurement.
{"series": "Competing phases: a (001) superlattice of rock-salt MgO and ZnO, stress-free", "what_changes": "the number of planes of each", "about": "These values are gathered from the members' own records, and the series may have further members that aren't given here. A pair of members is compared in the methods that have both. The methods disagree on it if two put it in opposite orders, each by more than any stated margin, and it's otherwise too close to tell if one is within that margin. Signs are counted likewise. A percentage is null where the mean size is within the margin. Agreement between methods doesn't show that they're right.", "quantities": [{"quantity": "its energy over the compounds into which it could split, in meV per formula unit", "methods_and_checks": ["DFT in VASP at 0 K, in small ordered cells, from structures that the learned potential PET-MAD proposed. Each functional has its own relaxations, but for HSE06, which is on the r²SCAN+rVV10 structures. For such cells it has no check against measurements."], "members": [{"member": "3 and 1", "r²SCAN+rVV10": 35.9, "PBEsol": 48.6, "LDA": 46.5, "HSE06": 64.0}, {"member": "2 and 1", "r²SCAN+rVV10": 46.7, "PBEsol": 63.7, "LDA": 60.9, "HSE06": 83.9}, {"member": "1 and 1", "r²SCAN+rVV10": 68.8, "PBEsol": 95.8, "LDA": 91.3, "HSE06": 125.2}, {"member": "2 and 2", "r²SCAN+rVV10": 75.1, "PBEsol": 107.1, "LDA": 103.0, "HSE06": 132.8}], "agreement": {"margin": 1.5, "all methods": {"on_each_member's_sign": {"agree": 4, "disagree": 0}, "on_each_pair's_order": {"agree": 6, "disagree": 0}}, "PBEsol against r²SCAN+rVV10": {"on_each_member's_sign": {"agree": 4, "disagree": 0}, "on_each_pair's_order": {"agree": 6, "disagree": 0}, "mean_difference": 22.2, "mean_absolute_difference_as_percent_of_the_mean_size": 39.2, "mean_absolute_difference_in_changes_between_members_as_percent_of_their_mean_size": 48.6}, "LDA against r²SCAN+rVV10": {"on_each_member's_sign": {"agree": 4, "disagree": 0}, "on_each_pair's_order": {"agree": 6, "disagree": 0}, "mean_difference": 18.8, "mean_absolute_difference_as_percent_of_the_mean_size": 33.2, "mean_absolute_difference_in_changes_between_members_as_percent_of_their_mean_size": 43.1}, "HSE06 against r²SCAN+rVV10": {"on_each_member's_sign": {"agree": 4, "disagree": 0}, "on_each_pair's_order": {"agree": 6, "disagree": 0}, "mean_difference": 44.9, "mean_absolute_difference_as_percent_of_the_mean_size": 79.2, "mean_absolute_difference_in_changes_between_members_as_percent_of_their_mean_size": 77.3}}}]}